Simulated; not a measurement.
{"subject": "Diffusion of Si in place of Al, with one Al vacancy, along the Σ5 (310)[001] symmetric tilt boundary of RhAl (CsCl type)", "series": ["Vacancies, alone or with a guest, diffusing along the Σ5 (310)[001] symmetric tilt boundary of RhAl (CsCl type), in which the moving element changes", "Diffusion of Si in place of Al, with one Al vacancy, along grain boundaries of RhAl (CsCl type), in which the boundary changes"], "method": "Plane-wave PAW r²SCAN, at a cutoff of 450 eV, with no spin–orbit coupling, zero-point energy, tunnelling or entropy. The periodic cell has 156 sites and one defect, 8.9 Å from its images. Its size is fixed, as are the atoms at its second boundary, 12.7 Å away. The perfect crystal's cell has 128 sites, and meshes that are about as dense. A learned potential proposed the defect's forms and the hops between them, some of several atoms at once, within about 4.5 Å of the boundary. An optimiser of ours then relaxed on r²SCAN's forces the forms that might be lowest, and the forms and saddles of the lowest routes, aiming at 0.03 eV/Å, on 5 k-points and with a Gaussian smearing of 0.25 eV. Those runs had no spin. It passed by those of the host's hops that the potential, corrected by the case's DFT results, put about 0.3 eV or more under their route's top. Hops in which atoms pass from site to site in a ring round the cell, or that take an antisite about half its width from the rest of the defect, were left out. Each relaxed hop was traced from end to end, in steps that move no atom by more than about 1 Å, so a short one may have no points but its ends and its top. No frequencies were calculated. Each energy is a single point on 27 k-points, with a search for lower electronic states, extrapolated from a smearing of 0.15 eV. There the program solves a few k-points and interpolates to the rest, and the search's trials take a coarser mesh. The other methods are such single points on r²SCAN's deciding structures, on 27 k-points, scaled to their own volume of RhAl: PBEsol (360 eV, lengths × 0.9977) and RPBE (360 eV, lengths × 1.0142). Lengths, charges and moments are r²SCAN's. A route is a chain of hops that carries Si on without end, at least partly along the named direction, and its migration barrier is its highest point over that defect's lowest form. A guest and its vacancy or extra atom travel together, within about half the cell's width, so routes on which they part are left out. Of the host's atoms only Al was sent from site to site, so forms and routes with antisites weren't sought, though any that turned up count. They could raise or lower the barrier. Each migration barrier counts from the lowest state in its own cell, so where the boundary binds the mover it can have a higher one than the crystal and still carry more.", "known_errors": "In random cases without a gap, a second search, twice as hard and on another potential, changed the easiest direction's value by 0.03 eV on average (2% of the mean value), and by over 0.1 eV in 4 of 32, and the other direction's by 0.02 eV on average (1% of the mean value), and by over 0.1 eV in 3 of 32. In tests, mostly of metals' grain boundaries, a new search in a cell of about twice the area changed the easiest direction's value by 0.15 eV on average (8% of the mean value), and by over 0.1 eV in 7 of 12, and the other direction's by 0.13 eV on average (6% of the mean value), and by over 0.1 eV in 3 of 11. One ordered boundary or interface at 0 K isn't a real one, which is more disordered and has many routes. ", "lab_check": "Too few measurements could be compared to pass or fail our migration barriers in conducting compounds. The mean error of r²SCAN was 1.56 eV for 3 loosely measured activation energies of guests in films of TiN (205% of their size, with all of ours too high). Such measurements disagree widely, and a film may have open gaps between its grains.", "clean_boundary": {"method": "r²SCAN", "crystal": "CsCl type", "sigma": 5, "disorientation_deg": 36.87, "energy_J_m2": 1.503, "excess_volume_A": 0.47, "work_of_separation_J_m2": 3.5, "roomiest_hole_radius_A": 2.24, "roomiest_hole_radius_in_the_bulk_A": 1.67, "repeat_in_coincidence_cells": 1, "found_by": "A search of 1,000 trials on interatomic potentials, ranked by the learned PET-MAD, varied the grains' slide, the boundary's number of atoms and its repeat, at the crystal's composition. r²SCAN relaxed the lowest candidates, and this is the lowest of those that ended soundly, or the simplest that ties with it."}, "in_the_perfect_crystal": [{"defect": "Si in place of Al, with one Al vacancy", "searched": {"PET-MAD": {"starts": 20, "forms": 4, "paths": 5}, "r²SCAN": {"forms": 2, "paths": 2}}, "forms": [{"form": "A", "Si": {"neighbours_A": {"Rh": [2.49, 2.49, 2.49, 2.49, 2.58, 2.58, 2.58, 2.58], "Al": [2.99, 2.99, 2.99, 2.99, 3.08]}, "next_atom_beyond_those_A": 4.11, "Voronoi_volume_A3": 13.0, "from_the_nearest_Al_site_A": 0.08, "Bader_charge_e": 0.7}, "emptiest_Al_site_before_it_was_emptied": {"neighbours_A": {"Rh": [2.58, 2.58, 2.58, 2.58, 2.58, 2.58, 2.58, 2.58], "Al": [2.98, 2.98, 2.98, 2.98, 2.98, 2.98]}, "next_atom_beyond_those_A": 4.21, "Voronoi_volume_A3": 13.2}, "nearest_atom_to_that_site_now_A": 2.57, "Si_to_that_A": 2.9, "over_the_lowest_form_eV": {"r²SCAN": 0.0}}, {"form": "B", "Si": {"neighbours_A": {"Rh": [2.5, 2.5, 2.54, 2.54, 2.54, 2.54, 2.55, 2.55], "Al": [2.99, 2.99, 2.99, 2.99, 3.02, 3.02]}, "next_atom_beyond_those_A": 4.19, "Voronoi_volume_A3": 12.7, "from_the_nearest_Al_site_A": 0.03, "Bader_charge_e": 0.71}, "emptiest_Al_site_before_it_was_emptied": {"neighbours_A": {"Rh": [2.58, 2.58, 2.58, 2.58, 2.58, 2.58, 2.58, 2.58], "Al": [2.98, 2.98, 2.98, 2.98, 2.98, 2.98]}, "next_atom_beyond_those_A": 4.21, "Voronoi_volume_A3": 13.2}, "nearest_atom_to_that_site_now_A": 2.58, "Si_to_that_A": 4.19, "over_the_lowest_form_eV": {"r²SCAN": 0.22}}], "main_hops": [{"hop": 1, "between_forms": ["A", "A"], "atoms_that_move_A": [["Si", 2.82]], "Si_at_the_top": {"neighbours_A": {"Rh": [2.22, 2.22, 2.22, 2.22]}, "next_atom_beyond_those_A": 3.32, "Voronoi_volume_A3": 16.3, "Bader_charge_e": 1.59}, "top_over_its_two_ends_eV": {"r²SCAN": [1.79, 1.79]}, "top_over_the_lowest_form_eV": {"r²SCAN": 1.79}}, {"hop": 2, "between_forms": ["A", "B"], "atoms_that_move_A": [["Al", 2.86]], "Al_at_the_top": {"neighbours_A": {"Rh": [2.28, 2.28, 2.29, 2.29]}, "next_atom_beyond_those_A": 3.26, "Voronoi_volume_A3": 16.9, "Bader_charge_e": 2.05}, "top_over_its_two_ends_eV": {"r²SCAN": [2.35, 2.14]}, "top_over_the_lowest_form_eV": {"r²SCAN": 2.35}}], "lowest_route_in_any_direction": {"hops_in_a_repeat": 5, "repeat_A": 2.98, "highest_hop": 2, "migration_barrier_eV": {"r²SCAN": 2.35, "PBEsol": 2.27, "RPBE": 2.07}}}], "at_the_boundary": [{"defect": "Si in place of Al, with one Al vacancy", "searched": {"PET-MAD": {"starts": 91, "forms": 77, "paths": 139}, "r²SCAN": {"forms": 16, "paths": 10}}, "forms": [{"form": "A", "Si": {"height_A": 1.35, "neighbours_A": {"Rh": [2.36, 2.42, 2.44, 2.5, 2.55, 2.57], "Al": [2.56, 2.8, 2.84]}, "next_atom_beyond_those_A": 3.15, "Voronoi_volume_A3": 13.6, "from_the_nearest_Al_site_A": 0.11}, "emptiest_Al_site_before_it_was_emptied": {"height_A": 1.3, "neighbours_A": {"Rh": [2.5, 2.5, 2.53, 2.53, 2.62, 2.62], "Al": [2.6, 2.84, 2.9, 2.98, 2.98, 3.13]}, "next_atom_beyond_those_A": 3.96, "Voronoi_volume_A3": 14.2}, "nearest_atom_to_that_site_now_A": 2.24, "Si_to_that_A": 2.92, "over_the_lowest_form_eV": {"r²SCAN": 0.0}}, {"form": "B", "Si": {"height_A": 1.32, "neighbours_A": {"Rh": [2.39, 2.42, 2.46, 2.48, 2.53, 2.54], "Al": [2.56]}, "next_atom_beyond_those_A": 2.84, "Voronoi_volume_A3": 13.3, "from_the_nearest_Al_site_A": 0.09}, "emptiest_Al_site_before_it_was_emptied": {"height_A": 1.3, "neighbours_A": {"Rh": [2.5, 2.5, 2.53, 2.53, 2.62, 2.62], "Al": [2.6, 2.84, 2.9, 2.98, 2.98, 3.13]}, "next_atom_beyond_those_A": 3.96, "Voronoi_volume_A3": 14.2}, "nearest_atom_to_that_site_now_A": 2.2, "Si_to_that_A": 3.96, "over_the_lowest_form_eV": {"r²SCAN": 0.2}}, {"form": "C", "Si": {"height_A": 1.13, "neighbours_A": {"Rh": [2.46, 2.46, 2.5, 2.5, 2.53, 2.53], "Al": [2.91, 2.99, 3.01, 3.01, 3.16]}, "next_atom_beyond_those_A": 3.81, "Voronoi_volume_A3": 16.1, "from_the_nearest_Al_site_A": 0.19}, "emptiest_Al_site_before_it_was_emptied": {"height_A": 1.3, "neighbours_A": {"Rh": [2.5, 2.5, 2.53, 2.53, 2.62, 2.62], "Al": [2.6, 2.84, 2.9, 2.98, 2.98, 3.13]}, "next_atom_beyond_those_A": 3.96, "Voronoi_volume_A3": 14.2}, "nearest_atom_to_that_site_now_A": 2.43, "Si_to_that_A": 2.43, "over_the_lowest_form_eV": {"r²SCAN": 0.46}}, {"form": "D", "Si": {"height_A": 2.03, "neighbours_A": {"Rh": [2.4, 2.4, 2.59, 2.6, 2.6, 2.6, 2.7, 2.7]}, "next_atom_beyond_those_A": 2.98, "Voronoi_volume_A3": 13.8, "from_the_nearest_Al_site_A": 0.1}, "emptiest_Al_site_before_it_was_emptied": {"height_A": 3.06, "neighbours_A": {"Rh": [2.47, 2.47, 2.59, 2.59, 2.6, 2.6, 2.61, 2.61], "Al": [2.95, 2.98, 2.98, 2.98, 3.01, 3.2]}, "next_atom_beyond_those_A": 4.18, "Voronoi_volume_A3": 13.2}, "nearest_atom_to_that_site_now_A": 2.39, "Si_to_that_A": 2.92, "over_the_lowest_form_eV": {"r²SCAN": 1.37}}, {"form": "E", "Si": {"height_A": 2.98, "neighbours_A": {"Rh": [2.39, 2.39, 2.54, 2.55, 2.58, 2.58, 2.6, 2.6], "Al": [2.97, 3.0, 3.0, 3.04, 3.07]}, "next_atom_beyond_those_A": 4.09, "Voronoi_volume_A3": 12.9, "from_the_nearest_Al_site_A": 0.08}, "emptiest_Al_site_before_it_was_emptied": {"height_A": 0.0, "neighbours_A": {"Rh": [2.69, 2.69, 2.69, 2.69, 2.73, 2.73, 2.73, 2.73], "Al": [2.98, 2.98, 3.13, 3.13, 3.2, 3.2]}, "next_atom_beyond_those_A": 4.21, "Voronoi_volume_A3": 15.7}, "nearest_atom_to_that_site_now_A": 2.66, "Si_to_that_A": 3.12, "over_the_lowest_form_eV": {"r²SCAN": 1.37}}, {"form": "F", "Si": {"height_A": 1.95, "neighbours_A": {"Rh": [2.42, 2.43, 2.59, 2.61, 2.62, 2.64, 2.65, 2.69]}, "next_atom_beyond_those_A": 2.96, "Voronoi_volume_A3": 13.8, "from_the_nearest_Al_site_A": 0.04}, "emptiest_Al_site_before_it_was_emptied": {"height_A": 3.06, "neighbours_A": {"Rh": [2.47, 2.47, 2.59, 2.59, 2.6, 2.6, 2.61, 2.61], "Al": [2.95, 2.98, 2.98, 2.98, 3.01, 3.2]}, "next_atom_beyond_those_A": 4.18, "Voronoi_volume_A3": 13.2}, "nearest_atom_to_that_site_now_A": 2.38, "Si_to_that_A": 4.19, "over_the_lowest_form_eV": {"r²SCAN": 1.6}}, {"form": "G", "Si": {"height_A": 0.1, "neighbours_A": {"Rh": [2.5, 2.5, 2.64, 2.64, 2.64, 2.64, 2.76, 2.76], "Al": [2.99, 2.99]}, "next_atom_beyond_those_A": 3.21, "Voronoi_volume_A3": 15.0, "from_the_nearest_Al_site_A": 0.15}, "emptiest_Al_site_before_it_was_emptied": {"height_A": 3.06, "neighbours_A": {"Rh": [2.47, 2.47, 2.59, 2.59, 2.6, 2.6, 2.61, 2.61], "Al": [2.95, 2.98, 2.98, 2.98, 3.01, 3.2]}, "next_atom_beyond_those_A": 4.18, "Voronoi_volume_A3": 13.2}, "nearest_atom_to_that_site_now_A": 2.36, "Si_to_that_A": 3.07, "over_the_lowest_form_eV": {"r²SCAN": 1.64}}], "main_hops": [{"hop": 1, "between_forms": ["A", "A"], "atoms_that_move_A": [["Si", 2.87]], "Si_at_the_top": {"height_A": 0.95, "neighbours_A": {"Rh": [2.19, 2.25, 2.34], "Al": [2.64, 2.64]}, "next_atom_beyond_those_A": 3.21, "Voronoi_volume_A3": 16.7}, "top_over_its_two_ends_eV": {"r²SCAN": [1.13, 1.13]}, "top_over_the_lowest_form_eV": {"r²SCAN": 1.13}}, {"hop": 2, "between_forms": ["C", "B"], "atoms_that_move_A": [["Al", 2.86]], "Al_at_the_top": {"height_A": 0.9, "neighbours_A": {"Rh": [2.28, 2.39, 2.46], "Al": [2.58], "Si": [2.81]}, "next_atom_beyond_those_A": 2.98, "Voronoi_volume_A3": 17.3}, "top_over_its_two_ends_eV": {"r²SCAN": [0.89, 1.15]}, "top_over_the_lowest_form_eV": {"r²SCAN": 1.35}}, {"hop": 3, "between_forms": ["G", "E"], "atoms_that_move_A": [["Si", 3.0]], "Si_at_the_top": {"height_A": 1.58, "neighbours_A": {"Rh": [2.19, 2.19, 2.26, 2.26]}, "next_atom_beyond_those_A": 3.19, "Voronoi_volume_A3": 17.3}, "top_over_its_two_ends_eV": {"r²SCAN": [1.35, 1.61]}, "top_over_the_lowest_form_eV": {"r²SCAN": 2.98}}, {"hop": 4, "between_forms": ["one that isn't listed", "one that isn't listed"], "atoms_that_move_A": [["Al", 3.1]], "Al_at_the_top": {"height_A": 1.6, "neighbours_A": {"Rh": [2.26, 2.27, 2.32, 2.35]}, "next_atom_beyond_those_A": 3.11, "Voronoi_volume_A3": 18.0}, "top_over_the_lowest_form_eV": {"r²SCAN": 3.45}}, {"hop": 5, "between_forms": ["one that isn't listed", "F"], "atoms_that_move_A": [["Al", 2.93]], "Al_at_the_top": {"height_A": 2.46, "neighbours_A": {"Rh": [2.26, 2.26, 2.32, 2.34]}, "next_atom_beyond_those_A": 3.21, "Voronoi_volume_A3": 17.7}, "top_over_the_lowest_form_eV": {"r²SCAN": 3.45}}, {"hop": 6, "between_forms": ["D", "F"], "atoms_that_move_A": [["Al", 2.89]], "Al_at_the_top": {"height_A": 2.66, "neighbours_A": {"Rh": [2.31, 2.38, 2.54]}, "next_atom_beyond_those_A": 2.83, "Voronoi_volume_A3": 17.9}, "top_over_its_two_ends_eV": {"r²SCAN": [2.17, 1.93]}, "top_over_the_lowest_form_eV": {"r²SCAN": 3.54}}], "lowest_route_along_[001]": {"hops_in_a_repeat": 5, "repeat_A": {"[001]": 2.98, "[1-30]": 0.0}, "highest_hop": 2, "migration_barrier_eV": {"r²SCAN": 1.35, "PBEsol": 1.32, "RPBE": 1.21}}, "lowest_route_along_[1-30]": {"hops_in_a_repeat": 19, "repeat_A": {"[001]": 0.0, "[1-30]": 9.42}, "highest_hop": 6, "migration_barrier_eV": {"r²SCAN": 3.54, "PBEsol": 3.55, "RPBE": 3.2}}}], "result": {"in the perfect crystal": {"migration_barrier_eV": {"r²SCAN": 2.35, "PBEsol": 2.27, "RPBE": 2.07}}, "along [001]": {"migration_barrier_eV": {"r²SCAN": 1.35, "PBEsol": 1.32, "RPBE": 1.21}}, "along [1-30]": {"migration_barrier_eV": {"r²SCAN": 3.54, "PBEsol": 3.55, "RPBE": 3.2}}, "segregation_energy_eV_negative_if_bound": {"r²SCAN": -0.67, "PBEsol": -0.68, "RPBE": -0.61}, "easiest_top_over_the_lowest_state_in_the_perfect_crystal_eV": {"r²SCAN": 0.68, "PBEsol": 0.65, "RPBE": 0.6}, "easiest_direction_less_the_perfect_crystal_eV": {"r²SCAN": -1.0, "PBEsol": -0.95, "RPBE": -0.86}, "agreement": "The methods agree on the sign. In r²SCAN, PBEsol and RPBE the migration barrier is lower along the boundary. They span 0.14 eV, or 14% of the largest.", "with_the_segregation_energy_counted": {"about": "That difference plus the segregation energy is the change in the activation energy of the flux that this defect carries, while it's dilute and in equilibrium with the perfect crystal. A strongly bound one soon fills its sites, and then gains less. Another defect may carry more.", "easiest_direction_less_the_perfect_crystal_eV": {"r²SCAN": -1.67, "PBEsol": -1.63, "RPBE": -1.47}, "agreement": "The methods agree on the sign. In r²SCAN, PBEsol and RPBE that flux has a lower activation energy along the boundary. They span 0.20 eV, or 12% of the largest."}, "log10_rates": {"about": "The common logarithm of (kT/h) exp(−E/kT), per second, with that migration barrier as E. The prefactor is assumed, and entropies and correlation are left out, so it may be off by a few powers of ten. It's for a defect that is already there.", "at_100_C": {"easiest direction": {"r²SCAN": -5.3, "PBEsol": -4.9, "RPBE": -3.5, "spread": 1.8}, "perfect crystal": {"r²SCAN": -18.8, "PBEsol": -17.8, "RPBE": -15.1, "spread": 3.7}}, "at_400_C": {"easiest direction": {"r²SCAN": 3.0, "PBEsol": 3.3, "RPBE": 4.1, "spread": 1.1}, "perfect crystal": {"r²SCAN": -4.4, "PBEsol": -3.8, "RPBE": -2.4, "spread": 2.0}}}}, "structures": {"of": "Si in place of Al, with one Al vacancy, at the boundary, relaxed in r²SCAN", "cell_A": [[8.9356, 0.0, 0.0], [0.0, 9.419, 0.0], [0.0, 0.0, 25.4271]], "boundary_at_z_A": 12.71, "symbols": "Rh Rh Rh Rh Rh Rh Rh Rh Rh Al Al Al Al Al Al Al Al Al Al Al Al Al Al Al Rh Rh Rh Rh Rh Rh Rh Rh Rh Rh Rh Rh Rh Rh Rh Rh Rh Rh Rh Rh Rh Rh Rh Rh Rh Rh Rh Rh Rh Rh Rh Rh Rh Rh Rh Rh Rh Rh Rh Rh Rh Rh Rh Rh Rh Rh Rh Rh Rh Rh Rh Rh Rh Rh Rh Rh Rh Rh Rh Rh Rh Rh Rh Rh Rh Rh Rh Rh Rh Al Al Al Al Al Al Al Al Al Al Al Al Al Al Al Al Al Al Al Al Al Al Al Al Al Al Al Al Al Al Al Al Al Al Al Al Al Al Al Al Al Al Al Al Al Al Al Al Al Al Al Al Al Al Al Al Al Al Al Al Al Si", "lowest_form_A": [[0.0, 4.36, 0.0], [0.0, 1.32, 1.29], [0.0, 1.32, 24.13], [2.98, 4.36, 0.0], [2.98, 1.32, 1.29], [2.98, 1.32, 24.13], [5.96, 4.36, 0.0], [5.96, 1.32, 1.29], [5.96, 1.32, 24.13], [1.49, 8.92, 0.0], [1.49, 6.07, 1.3], [1.49, 3.24, 1.94], [1.49, 3.24, 23.49], [1.49, 6.07, 24.12], [4.47, 8.92, 0.0], [4.47, 6.07, 1.3], [4.47, 3.24, 1.94], [4.47, 3.24, 23.49], [4.47, 6.07, 24.12], [7.45, 8.92, 0.0], [7.45, 6.07, 1.3], [7.45, 3.24, 1.94], [7.45, 3.24, 23.49], [7.45, 6.07, 24.12], [-0.0, 7.97, 2.09], [-0.0, 5.11, 3.07], [-0.0, 2.37, 4.04], [-0.0, 8.95, 4.98], [-0.0, 6.13, 5.89], [-0.01, 3.33, 6.9], [-0.0, 0.51, 7.79], [-0.0, 7.09, 8.72], [0.01, 4.32, 9.72], [0.03, 1.55, 10.71], [-0.01, 8.12, 11.42], [0.02, 5.03, 12.67], [0.0, 8.06, 13.99], [0.0, 1.43, 14.76], [0.01, 4.28, 15.72], [0.01, 7.04, 16.71], [0.0, 0.46, 17.64], [0.0, 3.29, 18.54], [0.0, 6.09, 19.54], [0.0, 8.92, 20.45], [0.0, 2.35, 21.39], [0.0, 5.1, 22.36], [0.0, 7.96, 23.34], [2.98, 7.97, 2.09], [2.98, 5.11, 3.07], [2.98, 2.36, 4.04], [2.98, 8.95, 4.97], [2.98, 6.13, 5.88], [2.98, 3.32, 6.89], [2.98, 0.51, 7.79], [2.98, 7.1, 8.71], [2.98, 4.32, 9.71], [2.92, 1.52, 10.73], [2.98, 8.09, 11.43], [2.93, 5.1, 12.7], [2.99, 8.05, 13.99], [3.0, 1.44, 14.72], [3.0, 4.26, 15.69], [2.98, 7.04, 16.71], [2.98, 0.47, 17.64], [2.98, 3.28, 18.54], [2.98, 6.1, 19.55], [2.98, 8.92, 20.45], [2.98, 2.34, 21.39], [2.98, 5.1, 22.36], [2.98, 7.96, 23.34], [5.96, 7.97, 2.08], [5.96, 5.11, 3.07], [5.96, 2.36, 4.03], [5.96, 8.95, 4.97], [5.96, 6.13, 5.88], [5.95, 3.32, 6.88], [5.95, 0.51, 7.78], [5.95, 7.1, 8.71], [5.92, 4.33, 9.68], [5.96, 1.45, 10.69], [5.95, 8.08, 11.44], [6.0, 5.15, 12.74], [5.96, 8.06, 14.0], [5.95, 1.44, 14.73], [5.94, 4.27, 15.71], [5.96, 7.04, 16.72], [5.96, 0.47, 17.64], [5.96, 3.29, 18.54], [5.96, 6.1, 19.55], [5.96, 8.92, 20.45], [5.96, 2.35, 21.39], [5.96, 5.1, 22.36], [5.96, 7.96, 23.34], [1.49, 0.46, 3.07], [1.48, 7.07, 3.99], [1.49, 4.22, 4.98], [1.49, 1.44, 5.9], [1.49, 8.02, 6.87], [1.5, 5.22, 7.82], [1.5, 2.38, 8.77], [1.5, 9.04, 9.7], [1.49, 6.2, 10.76], [1.49, 0.46, 12.73], [1.5, 3.29, 13.92], [1.5, 6.14, 14.63], [1.5, 8.95, 15.74], [1.5, 2.34, 16.64], [1.51, 5.18, 17.61], [1.49, 7.98, 18.57], [1.49, 1.41, 19.53], [1.49, 4.19, 20.45], [1.49, 7.05, 21.44], [1.49, 0.44, 22.36], [4.47, 0.46, 3.07], [4.47, 7.07, 3.98], [4.47, 4.22, 4.97], [4.46, 1.44, 5.9], [4.47, 8.02, 6.86], [4.46, 5.24, 7.79], [4.46, 2.39, 8.86], [4.46, 9.01, 9.69], [4.47, 6.12, 10.82], [4.47, 0.45, 12.7], [4.49, 3.3, 13.65], [4.47, 6.13, 14.63], [4.47, 8.95, 15.75], [4.47, 2.35, 16.62], [4.47, 5.18, 17.62], [4.47, 7.98, 18.57], [4.47, 1.41, 19.53], [4.47, 4.19, 20.46], [4.47, 7.05, 21.44], [4.47, 0.44, 22.36], [7.45, 0.46, 3.07], [7.45, 7.07, 3.99], [7.44, 4.22, 4.98], [7.44, 1.44, 5.9], [7.44, 8.02, 6.87], [7.42, 5.22, 7.82], [7.43, 2.38, 8.79], [7.43, 9.03, 9.7], [7.44, 6.18, 10.77], [7.34, 3.39, 11.42], [7.44, 0.49, 12.71], [7.45, 3.33, 13.98], [7.45, 6.15, 14.65], [7.45, 8.95, 15.75], [7.44, 2.34, 16.65], [7.44, 5.18, 17.61], [7.45, 7.98, 18.57], [7.45, 1.41, 19.53], [7.45, 4.19, 20.45], [7.45, 7.05, 21.44], [7.45, 0.44, 22.36], [1.54, 3.43, 11.37]], "top_of_the_easiest_route_A": [[0.0, 4.36, 0.0], [0.0, 1.32, 1.29], [0.0, 1.32, 24.13], [2.98, 4.36, 0.0], [2.98, 1.32, 1.29], [2.98, 1.32, 24.13], [5.96, 4.36, 0.0], [5.96, 1.32, 1.29], [5.96, 1.32, 24.13], [1.49, 8.92, 0.0], [1.49, 6.07, 1.3], [1.49, 3.24, 1.94], [1.49, 3.24, 23.49], [1.49, 6.07, 24.12], [4.47, 8.92, 0.0], [4.47, 6.07, 1.3], [4.47, 3.24, 1.94], [4.47, 3.24, 23.49], [4.47, 6.07, 24.12], [7.45, 8.92, 0.0], [7.45, 6.07, 1.3], [7.45, 3.24, 1.94], [7.45, 3.24, 23.49], [7.45, 6.07, 24.12], [0.0, 7.97, 2.08], [0.0, 5.12, 3.07], [0.01, 2.38, 4.04], [0.01, 8.97, 4.97], [0.02, 6.16, 5.88], [0.02, 3.35, 6.89], [0.03, 0.54, 7.8], [0.02, 7.13, 8.71], [0.05, 4.36, 9.7], [0.08, 1.6, 10.75], [0.02, 8.18, 11.43], [0.01, 5.12, 12.64], [-0.03, 7.99, 13.99], [-0.05, 1.36, 14.78], [-0.01, 4.23, 15.73], [-0.03, 7.0, 16.74], [-0.02, 0.43, 17.67], [-0.02, 3.25, 18.56], [-0.02, 6.06, 19.55], [-0.01, 8.9, 20.47], [-0.01, 2.33, 21.4], [-0.01, 5.09, 22.36], [-0.01, 7.95, 23.34], [2.98, 7.97, 2.08], [2.98, 5.12, 3.07], [2.99, 2.38, 4.04], [2.99, 8.97, 4.98], [2.99, 6.16, 5.88], [3.0, 3.35, 6.9], [3.0, 0.55, 7.81], [3.0, 7.14, 8.72], [2.98, 4.37, 9.72], [2.98, 1.68, 10.88], [3.0, 8.18, 11.44], [2.97, 5.2, 12.59], [2.96, 7.95, 14.01], [2.93, 1.21, 14.91], [2.95, 4.22, 15.75], [2.96, 6.99, 16.74], [2.96, 0.41, 17.69], [2.96, 3.25, 18.56], [2.96, 6.06, 19.56], [2.97, 8.9, 20.48], [2.97, 2.33, 21.4], [2.97, 5.09, 22.37], [2.97, 7.95, 23.34], [5.96, 7.97, 2.08], [5.96, 5.12, 3.07], [5.97, 2.38, 4.04], [5.97, 8.97, 4.97], [5.97, 6.16, 5.88], [5.97, 3.35, 6.88], [5.97, 0.54, 7.79], [5.98, 7.13, 8.71], [6.0, 4.38, 9.64], [5.99, 1.53, 10.68], [5.98, 8.16, 11.43], [6.01, 5.2, 12.67], [5.94, 8.0, 14.0], [5.92, 1.39, 14.77], [5.92, 4.23, 15.72], [5.94, 7.01, 16.73], [5.94, 0.43, 17.66], [5.94, 3.25, 18.55], [5.94, 6.06, 19.55], [5.94, 8.9, 20.47], [5.95, 2.33, 21.4], [5.95, 5.09, 22.36], [5.95, 7.95, 23.34], [1.5, 0.47, 3.07], [1.5, 7.08, 3.98], [1.5, 4.24, 4.97], [1.5, 1.46, 5.9], [1.51, 8.05, 6.86], [1.52, 5.27, 7.79], [1.52, 2.42, 8.8], [1.52, 9.09, 9.7], [1.49, 6.28, 10.75], [1.5, 0.47, 12.83], [1.46, 6.04, 14.66], [1.43, 8.85, 15.78], [1.45, 2.32, 16.61], [1.46, 5.14, 17.63], [1.47, 7.95, 18.58], [1.47, 1.38, 19.54], [1.48, 4.17, 20.46], [1.48, 7.03, 21.44], [1.48, 0.43, 22.37], [4.47, 0.47, 3.07], [4.48, 7.08, 3.98], [4.48, 4.24, 4.97], [4.48, 1.46, 5.9], [4.49, 8.05, 6.86], [4.48, 5.27, 7.79], [4.48, 2.42, 8.81], [4.48, 9.07, 9.7], [4.5, 6.26, 10.76], [4.65, 3.5, 11.48], [4.46, 0.45, 12.8], [3.27, 3.06, 13.61], [4.46, 6.05, 14.66], [4.47, 8.87, 15.78], [4.44, 2.32, 16.62], [4.44, 5.14, 17.61], [4.45, 7.95, 18.58], [4.45, 1.38, 19.54], [4.45, 4.17, 20.46], [4.46, 7.03, 21.44], [4.46, 0.43, 22.37], [7.45, 0.47, 3.07], [7.46, 7.08, 3.98], [7.46, 4.24, 4.97], [7.46, 1.46, 5.9], [7.46, 8.06, 6.86], [7.48, 5.28, 7.78], [7.48, 2.41, 8.78], [7.48, 9.06, 9.68], [7.48, 6.25, 10.79], [7.46, 3.44, 11.44], [7.44, 0.5, 12.77], [7.43, 3.3, 14.01], [7.44, 6.09, 14.7], [7.42, 8.94, 15.74], [7.42, 2.31, 16.65], [7.42, 5.12, 17.59], [7.43, 7.95, 18.58], [7.43, 1.38, 19.54], [7.43, 4.17, 20.46], [7.44, 7.03, 21.44], [7.44, 0.43, 22.37], [1.45, 3.52, 11.52]]}, "run_times": ["search for forms and paths on the learned potential PET-MAD (155 atoms): 1,068 s on 16 vCPUs (AMD EPYC).", "force constants on the learned potential PET-MAD, from which DFT's optimiser starts, 7 runs (155 atoms): 37 to 336 s each on 8 vCPUs (AMD EPYC, Intel Xeon).", "r²SCAN relaxations of forms, paths and saddles in the DFT code, 7 runs (155 atoms): 24 to 98 s each on one H100.", "search for forms and paths on the learned potential PET-MAD, 8 runs (127 to 155 atoms): 2 to 201 s each on 8 vCPUs (AMD EPYC, Intel Xeon).", "r²SCAN single point, with a search for lower electronic states, in the DFT code, 17 runs (127 to 155 atoms): 33 to 54 s each on one H100.", "PBEsol stresses of the perfect crystal, for its lattice, in the DFT code (2 atoms): 10 s on 16 vCPUs (AMD EPYC).", "PBEsol single point, with a search for lower electronic states, in the DFT code, 5 runs (127 to 155 atoms): 20 to 25 s each on one H100.", "RPBE stresses of the perfect crystal, for its lattice, in the DFT code (2 atoms): 8 s on 16 vCPUs (AMD EPYC).", "RPBE single point, with a search for lower electronic states, in the DFT code, 5 runs (127 to 155 atoms): 18 to 22 s each on one H100.", "r²SCAN single point, with a search for lower electronic states, in the DFT code (156 atoms): 38 s on one H200.", "PBEsol single point, with a search for lower electronic states, in the DFT code (156 atoms): 18 s on one H200.", "RPBE single point, with a search for lower electronic states, in the DFT code (156 atoms): 21 s on one H200.", "r²SCAN relaxations of forms, paths and saddles in the DFT code, 4 runs (127 atoms): 243 to 628 s each on 8 vCPUs (AMD EPYC 9755).", "r²SCAN single point, with a search for lower electronic states, in the DFT code (128 atoms): 207 s on 16 vCPUs (AMD EPYC).", "PBEsol single point, with a search for lower electronic states, in the DFT code (128 atoms): 87 s on 16 vCPUs (AMD EPYC).", "RPBE single point, with a search for lower electronic states, in the DFT code (128 atoms): 80 s on 16 vCPUs (AMD EPYC)."]}